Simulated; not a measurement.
{"series": "Adsorption of O on metals with adsorbed O", "what_changes": "the metal, with its usual cover of O", "about": "These values are gathered from the members' own records, and the series may have further members that aren't given here. A pair of members is compared in the methods that have both. The methods disagree on it if two put it in opposite orders, each by more than any stated margin, and it's otherwise too close to tell if one is within that margin. Signs are counted likewise. A percentage is null where the mean size is within the margin. Agreement between methods doesn't show that they're right.", "quantities": [{"quantity": "adsorption energy, in eV", "methods_and_checks": ["Plane-wave PAW DFT, with one adsorbate in a periodic slab's cell. A learned potential proposed the poses, r²SCAN+rVV10 relaxed the best, and the other functionals took its lowest structure, which they relaxed again on metals and left as it was elsewhere, so another form may be lower in them. Each value is for the lowest structure found in which the adsorbate stays whole, counted from the clean slab and the free adsorbate, and is negative for binding. A member that reacted in every start, or in effect in its lowest structure, is missing. Reactions weren't searched for and no barrier was calculated, so a member with no remark on a lower product may be only metastable too. Members can also differ in their cell, as each one's coverage shows, and unlike surfaces in their slab's thickness and in how fully they're ended."], "members": [{"member": "Ru(0001), with a quarter layer of O in hcp hollows (2×2)", "note": "1.0 per nm²; O bonded to the surface's Ru at 1.97 Å, with 2 Ru–O bonds of the slab opened; its class is unchecked against measurements", "r²SCAN+rVV10": -5.4, "rev-vdW-DF2": -5.61, "vdW-DF2": -4.99, "RPBE": -4.93}, {"member": "W(110), with half a layer of O in threefold hollows (2×1)", "note": "0.9 per nm²; O bonded to the surface's W at 2.04 Å, with 2 W–O bonds of the slab opened; its class is unchecked against measurements", "r²SCAN+rVV10": -6.87, "rev-vdW-DF2": -6.96, "vdW-DF2": -6.35, "RPBE": -6.3}, {"member": "Ir(111), with a quarter layer of O in fcc hollows (2×2)", "note": "1.0 per nm²; O bonded to the surface's Ir at 2.01 Å; its class is unchecked against measurements", "r²SCAN+rVV10": -4.51, "rev-vdW-DF2": -4.69, "vdW-DF2": -4.09, "RPBE": -4.06}, {"member": "Pt(111), with a quarter layer of O in fcc hollows (2×2)", "note": "0.9 per nm²; O bonded to the surface's Pt at 2.00 Å; its class is unchecked against measurements", "r²SCAN+rVV10": -3.63, "rev-vdW-DF2": -3.84, "vdW-DF2": -3.57, "RPBE": -3.24}], "agreement": {"margin": 0.05, "all methods": {"on_each_member's_sign": {"agree": 4, "disagree": 0}, "on_each_pair's_order": {"agree": 6, "disagree": 0}}, "rev-vdW-DF2 against r²SCAN+rVV10": {"on_each_member's_sign": {"agree": 4, "disagree": 0}, "on_each_pair's_order": {"agree": 6, "disagree": 0}, "mean_difference": -0.173, "mean_absolute_difference_as_percent_of_the_mean_size": 3.4, "mean_absolute_difference_in_changes_between_members_as_percent_of_their_mean_size": 3.7}, "vdW-DF2 against r²SCAN+rVV10": {"on_each_member's_sign": {"agree": 4, "disagree": 0}, "on_each_pair's_order": {"agree": 6, "disagree": 0}, "mean_difference": 0.353, "mean_absolute_difference_as_percent_of_the_mean_size": 6.9, "mean_absolute_difference_in_changes_between_members_as_percent_of_their_mean_size": 13.1}, "RPBE against r²SCAN+rVV10": {"on_each_member's_sign": {"agree": 4, "disagree": 0}, "on_each_pair's_order": {"agree": 6, "disagree": 0}, "mean_difference": 0.47, "mean_absolute_difference_as_percent_of_the_mean_size": 9.2, "mean_absolute_difference_in_changes_between_members_as_percent_of_their_mean_size": 5.3}}}]}